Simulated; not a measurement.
{"reaction": "Si(OCH3)3(CH2CH2CH3) + Si(OH)(OSiH3)3 → Si(OH)(OCH3)2(CH2CH2CH3) + Si(OCH3)(OSiH3)3", "site": "Si(OH)(OSiH3)3 stands for a lone silanol. The surface is silica.", "what": "Exchange. It breaks Si–O and Si–O, and makes Si–O and Si–O.", "about": "In area-selective deposition, unwanted growth often starts at a few sites or flaws of the surface that should stay bare. This is one first reaction at such a site, of a precursor, a fragment of one, an inhibitor, a co-reactant or a by-product. The second reactant is a small molecule that stands for one site of a surface, and its other groups only cap the bonds that would go on into the solid. It's free in the gas, so it lacks the solid's stiffness, crowding and neighbouring sites, and a cap that bends round and binds can set a value or a trend. Each molecule is taken as a monomer, though some dimerise, as many of Al's do. The entropies and rates are those of two free molecules, so they don't give a chance of sticking to a surface. The reaction was listed by rule, so the same pair may react faster in another way, and its molecules may never have been made. A complex may be held by a cap, and needn't be the lowest. Formulas show which atoms were joined at the start, and no multiple bonds.", "method": {"program": "PySCF 2.15.1, in Gaussian basis sets with density fitting. Elements beyond Kr have scalar-relativistic core potentials, and lighter ones no relativity.", "search": "The learned potential OrbMol-v2 searched each molecule's shapes, conformers and spins. It sought the path from random guesses with the bonds half made, and by drawing the free molecules together, and followed each saddle down on both sides. Isomers of one complex are taken to interconvert freely.", "structures": "The lowest few forms of each molecule and the lowest path's saddles were relaxed in ωB97X-D3(BJ), in def2-TZVP with def2-SVP on C and H. So were that path's intermediates, and the reactants' complex and the deepest one where the potential binds them by over 34 kJ/mol, in one whole spin. That functional also gave the harmonic vibrations (by finite differences), the dipoles, the Mayer bond orders and the Hirshfeld charges, whose free atoms are spherical, spin-restricted Hartree–Fock ones.", "energies": "Single points on those structures in def2-TZVPD, with no counterpoise correction. ωB97M-V is the main method, and each molecule has the spin that is lowest in it. Open shells are unrestricted, and so is a singlet saddle, pair's complex or molecule with a partly filled d shell, where ωB97X-D3(BJ) finds that lower. Those states were tested for stability only in that functional, from which the others start. The d⁰ molecules of Cr, Ru and Os were tested too, unless a doubt says otherwise, but are taken as open shells only where all four functionals prefer that by 8 kJ/mol or more, since exact exchange favours it. Other singlet molecules are restricted and untested. r²SCAN has no exact exchange, and usually puts barriers too low. Spin–orbit coupling is left out, but for the levels of free O, OH and halogen atoms, which are from separate first-order PBE0 runs in our DFT code.", "thermal_terms": "Ideal gases at 1 bar, of rigid rotors with unscaled harmonic vibrations, each in one conformer. The entropy of modes under about 100 cm⁻¹ is damped by Grimme's formula. All the methods share these terms.", "rates": "Transition-state theory from the free reactants over each saddle, with Eckart's tunnelling. That is in series with their meeting, as hard spheres 5 Å across, and with the products' parting, by detailed balance with such a meeting (or for a single product, with its falling apart at kT/h). They're forward rates, in the limit of high pressure, with any complex in a steady state. An error of 10 kJ/mol changes one eightfold at 300 °C. The shared entropies' error can be tenfold too, and isn't in the spread."}, "known_errors": ["Against measurements on small molecules, ωB97M-V missed three of our five marks. Its reaction enthalpies are off by 7 kJ/mol on average (8%) in 27 cases with no transition metal, which passed, and by 20 (24%) in 14 with one, which missed. Its 16 rates of abstraction are off threefold on average, which passed. Its 12 other rates are off twentyfold, and their changes between like cases by 106%, which missed. The worst are its only two of transition metals: Ti(NMe2)4 with NH3 is ten million times too slow, for no known reason, and Fe(CO)4 with H2, which changes spin, 20,000 times too fast. Its 20 activation energies are off by 7 kJ/mol (42%), which missed. In that order CCSD(T), which lacks that Ti case, is off by 6%, 16%, elevenfold, eightfold and 21%. Four more cases have no calculated rate. Nearly all the rates are of silanes and germanes, and none is of Mo, W, Ru, Rh or Ir, nor of an exchange between centres, a silylation, an addition to an oxo or a transfer of O.", "In 47 random cases with a rate, most of them small, a separate search from other random starts gave one over ten times higher in 1 (2%), by 300,000 times, and over ten times lower in 2.", "DFT refines only the potential's lowest saddle for a stage, unless that fails. ", "No site's model was checked against a measurement on a surface. So a small difference between two sites may be chance."], "molecules": {"Si(OCH3)3(CH2CH2CH3)": {"spin": "singlet", "reacting_bonds": ["Si–O 1.64 Å, order 1.21"], "charges_e": ["Si +0.51"], "dipole_D": 1.36, "symmetry_number": 1}, "Si(OH)(OSiH3)3": {"spin": "singlet", "reacting_bonds": ["Si–O 1.63 Å, order 1.34"], "charges_e": ["Si +0.61"], "dipole_D": 0.85, "symmetry_number": 1}, "Si(OH)(OCH3)2(CH2CH2CH3)": {"spin": "singlet", "reacting_bonds": ["Si–O 1.64 Å, order 1.27"], "charges_e": ["Si +0.51"], "dipole_D": 1.64, "symmetry_number": 1}, "Si(OCH3)(OSiH3)3": {"spin": "singlet", "reacting_bonds": ["Si–O 1.62 Å, order 1.24"], "charges_e": ["Si +0.60"], "dipole_D": 1.13, "symmetry_number": 1}}, "reaction_enthalpy_at_298_K_kJ_mol": {"ωB97M-V": -4.6, "PW6B95-D3(BJ)": -3.0, "PBE0-D3(BJ)": -5.3, "r²SCAN-D4": -5.6, "range": "2.6 kJ/mol, of values near zero", "signs": "agree"}, "of_which_zero_point_kJ_mol": -1.3, "reaction_entropy_at_298_K_J_mol_K": 7.1, "ωB97M-V_reaction_free_energy_at_1_bar_kJ_mol": {"100 °C": -7.0, "200 °C": -7.4, "300 °C": -7.7, "400 °C": -7.9}, "paths": [{"whole_spin": "singlet", "tries": 272, "path": "The lowest found. A lower one may exist.", "stages": [{"saddle_between": "the reactants' complex and an intermediate with both the old and the new bonds, by descents on the potential, whose saddle is like this one", "imaginary_mode_cm-1": "66i", "enthalpy_over_the_free_reactants_at_298_K_kJ_mol": {"ωB97M-V": 49.1, "PW6B95-D3(BJ)": 42.7, "PBE0-D3(BJ)": 54.7, "r²SCAN-D4": 53.9, "range": "12.0 kJ/mol, 24% of their mean size", "signs": "agree"}, "of_which_zero_point_kJ_mol": 14.9, "entropy_at_298_K_J_mol_K": -283.0, "parting": ["Si–O 1.78 Å, order 0.72", "Si–O 1.79 Å, order 0.86"], "forming": ["Si–O 1.95 Å, order 0.61", "Si–O 1.86 Å, order 0.64"], "charge_on_the_first_reactants_atoms_e": 0.11, "structure_Å": "C 0.00 0.00 0.00; H 0.97 0.10 0.51; H -0.32 -1.05 0.10; H 0.16 0.20 -1.07; C -1.03 0.96 0.59; H -1.15 0.75 1.67; H -2.01 0.77 0.13; C -0.66 2.44 0.40; H -0.52 2.65 -0.68; H -1.50 3.09 0.70; Si 0.84 3.12 1.29; O 2.35 3.16 0.60; C 3.33 2.14 0.63; H 4.09 2.36 1.41; H 3.84 2.11 -0.34; H 2.89 1.15 0.84; O 0.51 4.44 2.44; C 0.12 4.28 3.81; H 0.96 4.55 4.47; H -0.17 3.23 3.96; H -0.72 4.95 4.01; O 1.02 1.92 2.45; C 2.03 1.83 3.44; H 2.68 2.72 3.46; H 1.57 1.72 4.43; H 2.66 0.95 3.26; O 0.61 4.77 0.28; H 1.27 4.86 -0.42; Si 0.74 6.05 1.53; O 0.20 6.81 2.91; Si -0.39 8.33 3.04; H 0.53 9.34 2.48; H -0.55 8.59 4.50; H -1.73 8.46 2.40; O 2.36 6.28 1.50; Si 3.80 5.70 2.00; H 3.62 4.63 3.01; H 4.57 5.16 0.85; H 4.57 6.81 2.61; O 0.05 7.16 0.50; Si -0.58 7.16 -1.00; H -1.83 6.35 -1.07; H -0.89 8.56 -1.38; H 0.39 6.60 -1.99"}, {"no_saddle_in_DFT": "The potential has one between an intermediate with both the old and the new bonds and the products' complex. DFT converged no saddle from it.", "electronic_energy_of_the_potentials_saddle_over_the_free_reactants_kJ_mol": {"ωB97M-V": 21.5, "PW6B95-D3(BJ)": 17.6, "PBE0-D3(BJ)": 28.5, "r²SCAN-D4": 27.6, "range": "10.9 kJ/mol, 46% of their mean size", "signs": "agree"}}], "lowest_complexes_found": [{"what": "the reactants' complex", "enthalpy_over_the_free_reactants_at_298_K_kJ_mol": {"ωB97M-V": -54.7, "PW6B95-D3(BJ)": -55.8, "PBE0-D3(BJ)": -52.6, "r²SCAN-D4": -53.2, "range": "3.2 kJ/mol, 6% of their mean size", "signs": "agree"}, "entropy_at_298_K_J_mol_K": -221.7, "parting": ["Si–O 1.64 Å, order 1.13", "Si–O 1.62 Å, order 1.31"], "forming": ["Si–O 3.72 Å, order 0.00", "Si–O 3.15 Å, order 0.00"], "charge_on_the_first_reactants_atoms_e": 0.18}, {"what": "an intermediate with both the old and the new bonds", "enthalpy_over_the_free_reactants_at_298_K_kJ_mol": {"ωB97M-V": 34.5, "PW6B95-D3(BJ)": 31.6, "PBE0-D3(BJ)": 39.6, "r²SCAN-D4": 39.1, "range": "8.0 kJ/mol, 22% of their mean size", "signs": "agree"}, "entropy_at_298_K_J_mol_K": -278.0, "parting": ["Si–O 1.85 Å, order 0.62", "Si–O 1.84 Å, order 0.80"], "forming": ["Si–O 1.87 Å, order 0.72", "Si–O 1.77 Å, order 0.74"], "charge_on_the_first_reactants_atoms_e": 0.12}]}], "rates": {"°C": [100, 200, 300, 400], "log10_rate_constant_cm3_per_molecule_and_s": {"ωB97M-V": [-27.9, -26.0, -24.7, -23.8], "PW6B95-D3(BJ)": [-27.0, -25.3, -24.2, -23.3], "PBE0-D3(BJ)": [-28.7, -26.6, -25.3, -24.2], "r²SCAN-D4": [-28.5, -26.5, -25.2, -24.2], "range": [1.7, 1.3, 1.1, 0.9]}, "ωB97M-V_log10_chance_per_collision": [-18.2, -16.4, -15.2, -14.3], "ωB97M-V_limited_at_300_°C_by": "a saddle", "ωB97M-V_tunnelling_factor_at_the_highest_saddle": [1.0, 1.0, 1.0, 1.0]}, "doubts": ["Some of these results are doubtful; see the notes after them."], "notes_on_the_results": {"doubts": ["A stage of the singlet path has no saddle in DFT, and its rate takes that stage to be no bottleneck."]}, "run_times": ["search over shapes, conformers and spins, with the learned potential OrbMol-v2 (26 atoms): 118 s on 16 vCPUs (AMD EPYC).", "ωB97X-D3(BJ) relaxations and vibrations, and single points in four functionals, in PySCF, 2 runs (23 to 26 atoms): 1,642 to 1,726 s each on 8 vCPUs (AMD EPYC).", "search over shapes, conformers and spins, with the learned potential OrbMol-v2, 3 runs (18 to 23 atoms): 70 to 132 s each on 4 vCPUs (AMD EPYC).", "ωB97X-D3(BJ) relaxations and vibrations, and single points in four functionals, in PySCF, 2 runs (18 to 21 atoms): 841 to 1,387 s each on 16 vCPUs (AMD EPYC).", "search for a reaction's path, with the learned potential OrbMol-v2 (44 atoms): 4,243 s on 16 vCPUs (AMD EPYC).", "ωB97X-D3(BJ) saddle search and vibrations, and single points in four functionals, in PySCF, 2 runs (44 atoms): 16,894 to 57,356 s each on 32 vCPUs (AMD EPYC, Intel Xeon).", "ωB97X-D3(BJ) relaxation of a complex, its vibrations, and single points in four functionals, in PySCF, 2 runs (44 atoms): 14,324 to 14,611 s each on 32 vCPUs (AMD EPYC, Intel Xeon).", "search for a reaction's path, with the learned potential OrbMol-v2 (44 atoms): 5,309 s on 32 vCPUs (AMD EPYC)."]}